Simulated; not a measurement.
{"formula": "Sr3AgBiO6", "space_group": "R-3c", "property": "elastic stiffness", "method": {"name": "r²SCAN, from the stresses under strains of about 1% with the atoms relaxed, at 0 K", "program": "dft", "known_error": "In our tests of r²SCAN on semiconductors and insulators without moments, the bulk modulus was typically 6% from the measured one (167 crystals), and the shear modulus 4%, mostly too high (57)."}, "notes": ["The constants are the independent ones, in Voigt's notation, with x along a and y in the plane of a and b.", "The first three moduli are a polycrystal's, as Hill's means of Reuss's and Voigt's bounds, and they give the sound speeds and the Debye temperature. The hydrostatic bulk modulus is a single crystal's, in the limit of zero pressure. The minimum conductivity is Cahill's estimate of what vibrations alone would carry in the same solid fully disordered, at high temperature, and isn't the crystal's.", "An elastically stable crystal can still have unstable vibrations.", "The values leave out spin–orbit coupling.", "The remaining notes are on the crystal's structure and ground state.", "r²SCAN puts Cu's and Ag's filled d levels too high, so such a compound's gap is typically 0.8 to 1.5 eV too narrow, and can close."], "structure": {"cell": {"a": 9.912, "c": 12.046}, "sites": [["Ag", "6a", 0, 0, 0.25], ["Sr", "18e", 0.3471, 0, 0.25], ["Bi", "6b", 0, 0, 0], ["O", "36f", 0.0297, 0.1893, 0.4013]], "relaxed_in": "r²SCAN", "starting_structure": "a guess, made by putting other elements into another crystal's structure, and relaxing or resizing it with learned potentials"}, "values": {"bulk_modulus_GPa": 91.1, "shear_modulus_GPa": 41.1, "young_modulus_GPa": 107, "poisson_ratio": 0.3, "elastically_stable": true, "elastic_constants_GPa": {"C11": 135, "C12": 68.7, "C13": 56.2, "C33": 193, "C44": 42.5, "C14": -4.4}, "density_g_per_cm3": 6.57, "hydrostatic_bulk_modulus_GPa": 90.5, "bulk_modulus_bounds_GPa": [90.5, 91.7], "shear_modulus_bounds_GPa": [39.8, 42.5], "universal_anisotropy_index": 0.35, "bulk_over_shear_modulus": 2.22, "young_moduli_along_x_y_z_GPa": [94.7, 94.7, 162], "linear_compressibilities_along_x_y_z_per_TPa": [4.14, 4.14, 2.76], "longitudinal_sound_speed_km_per_s": 4.71, "transverse_sound_speed_km_per_s": 2.5, "mean_sound_speed_km_per_s": 2.8, "debye_temperature_K": 334, "minimum_lattice_thermal_conductivity_W_per_m_K": 0.87}, "ground_state": {"method": "r²SCAN", "program": "dft", "energy_above_hull_meV_per_atom": 3, "magnetic_order": "none"}, "run_times": {"this_property": ["r²SCAN relaxation in a fixed cell for the elastic constants, 5 runs (22 atoms, 54 k-points): from 8 s (2 steps) to 17 s (4 steps) on 16 vCPUs (AMD EPYC), summing to 70 s."]}}